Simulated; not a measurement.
{"material": "Fm-3m CaTe(100) on I4/mmm Ba₃In₂O₆(001)", "family": "junctions of semiconductors and insulators", "design": {"substrate": "Ba3In2O6", "film": "CaTe", "fit": 1}, "method": "One abrupt interface between two stoichiometric slabs in vacuum, at 0 K, with the film strained to the substrate. Indices are on the axes of each space group's standard setting. Each crystal was relaxed beforehand in r²SCAN+rVV10 in VASP. The learned potential PET-MAD ranked its faces and endings, and with D3 chose the arrangement, and but for magnetic metals and some other magnets set the film's thinning and inner displacements and each slab's far face, which DFT holds as they are. r²SCAN+rVV10 in our DFT code (PAW, 480 eV, dipole correction) relaxed up to 6 Å on each side of the interface, and the same atoms of each slab alone, for up to three pairs of endings. The values are those of the pair with the highest work of separation less the cost of its two cuts, which is the potential's less what the bare slabs gain in DFT. Band edges are those of the unstrained bulk crystals in HSE06, plus any spin–orbit shift from r²SCAN in VASP, lined up by the atoms' potentials in each slab's middle, and followed to the interface along any field there.", "check_against_measurements": {"summary": "The valence offsets were compared with published measurements on 103 pairs, whatever face was measured, and the conduction offsets on 40, many of them derived from measured gaps. They were 0.91 and 0.93 eV off (root mean square). Half of the valence offsets were within 0.38 eV, but 19 missed by over 1 eV, and the worst by 3.9 eV. Sorted afterwards, those with a face that is said to be made neutral by a partly filled plane, or with a warning of a field, did no better than predicting no change, and those with a gap of over 6 eV were about 1.2 eV off. The work and the dipole are unchecked. About a fifth of the library was added after this comparison: most of its magnets, ordered alloys and semimetals, every crystal of over 24 atoms, and those with Pr, Nd or a noble gas.", "properties": {"valence offset": {"bar": "missed, with a mean error in a change of 0.92 eV, against a bar of 0.35 and 1.76 for predicting no change", "least_change_taken_as_resolved": "0.95 eV"}, "conduction offset": {"bar": "missed, with a mean error in a change of 0.70 eV, against a bar of 0.35 and 1.42 for predicting no change", "least_change_taken_as_resolved": "0.95 eV"}}}, "known_limit": "Our DFT code often warns that a k-mesh, which is shifted off Γ, lacks the crystal's symmetry. For 107 bulk crystals with that warning, the HSE06 gaps were within 0.1 eV of VASP's. Its effect on the slabs is untested.", "warnings": ["Nothing tests how far the two crystals would react in time, or whether this interface could be grown. Other faces, endings or oxygen contents can give very different values."], "caution": "Some of these results are doubtful; see the notes after them.", "substrate": {"formula": "Ba3In2O6", "space_group": "I4/mmm", "lattice_lengths_A": [4.193, 4.193, 21.545], "face": "(001)", "cells_in_the_ending": 1, "outer_planes_before_relaxing": "O, Ba at 0.3 Å, In at 2.1 Å, O₂ at 2.5 Å", "on_the_relaxed_bare_face": "each element's outermost atom lies at a depth of 0.0 Å for O, 0.3 Å for Ba and 2.1 Å for In", "hse06_gap_eV": 2.12, "r2scan_rvv10_gap_without_spin_orbit_coupling_eV": 1.33, "spin_orbit_coupling_included": true, "bare_ionisation_energy_eV": 5.06, "bare_electron_affinity_eV": 2.94}, "film": {"formula": "CaTe", "space_group": "Fm-3m", "lattice_lengths_A": [6.36, 6.36, 6.36], "face": "(100)", "cells_in_the_ending": 1, "outer_planes_before_relaxing": "CaTe, CaTe at 3.2 Å", "on_the_relaxed_bare_face": "each element's outermost atom lies at a depth of 0.0 Å for Te and 0.2 Å for Ca", "note": "The lattice lengths are the unstrained crystal's, and the bare levels the strained film's.", "hse06_gap_eV": 2.02, "r2scan_rvv10_gap_without_spin_orbit_coupling_eV": 1.9, "spin_orbit_coupling_included": true, "bare_ionisation_energy_eV": 4.75, "bare_electron_affinity_eV": 2.73}, "fit": "4 cells of CaTe(100) on 5 of Ba₃In₂O₆(001), with [01-1] along [2-10], in 87.9 Å² and 213 atoms; the film is strained by +4.2% and +4.2% in the plane and −1.4% along its normal", "values": {"valence_offset_eV": 2.08, "conduction_offset_eV": 1.99, "work_of_separation_J_per_m2": 0.68, "shortest_distance_across_A": 2.39, "interface_dipole_eV": 1.78, "alignment": "staggered (type II), with the lower conduction edge in Ba₃In₂O₆ and the higher valence edge in CaTe"}, "standard_errors": {"valence_offset_eV": 0.2, "conduction_offset_eV": 0.2, "interface_dipole_eV": 0.2}, "definitions": {"valence_offset_eV": "The film's valence edge less the substrate's.", "conduction_offset_eV": "The film's conduction edge less the substrate's.", "work_of_separation_J_per_m2": "The energy to part the interface into two relaxed slabs, with the film still strained.", "shortest_distance_across_A": "The shortest distance between an atom of the substrate and one of the film.", "interface_dipole_eV": "How far joining raises the film's levels against the substrate's, from where a common vacuum level puts them.", "standard_errors": "Rough allowances for tied endings, a field in a slab, charge in r²SCAN's bands or a semimetal's gap on the k-mesh. They aren't statistical, and leave out the method's own error."}, "search": ["the learned potential PET-MAD, with D3's dispersion, relaxed 32 placings, and has a work of separation of 0.79 J/m² for this one", "Ba₃In₂O₆ ends, before relaxing and in one cell of its face, in O, Ba at 0.3 Å, In at 2.1 Å, O₂ at 2.5 Å", "CaTe ends, before relaxing and in one cell of its face, in CaTe, CaTe at 3.2 Å"], "other_endings": [], "bonding": "shortest distance across 2.39 Å (Ca–O, the film's atom first); contacts within 1.17 times their covalent radii and 0.7 Å of both atoms' shortest: Ca–O 4.6 per nm² at 2.39–2.40 Å, Te–Ba 5.7 per nm² at 3.23–3.63 Å", "structure": {"cell_A": [[4.193, 8.385, 0.0], [-8.385, 4.193, 0.0], [0.0, 0.0, 61.44]], "symbols": "O Ba In O O Ba O O In Ba O O Ba In O O Ba O O In Ba O O Ba In O O Ba O O In Ba O O Ba In O O Ba O O In Ba O O Ba In O O Ba O O In Ba O O Ba In O O Ba O O In Ba O O Ba In O O Ba O O In Ba O O Ba In O O Ba O O In Ba O O Ba In O O Ba O O In Ba O O Ba In O O Ba O O In Ba O O Ba In O O Ba O O In Ba O O Ba In O O Ba O O In Ba O O Ba In O O Ba O O In Ba O O Ba In O O Ba O O In Ba O O Ba In O O Ba O O In Ba O Ca Te Ca Te Ca Te Ca Te Ca Te Ca Te Ca Te Ca Te Ca Te Ca Te Ca Te Ca Te Ca Te Ca Te Ca Te Ca Te Ca Te Ca Te Ca Te Ca Te Ca Te Ca Te Ca Te Ca Te", "substrate_atoms": 165, "positions_from_the_learned_potential_A": [[-2.1, 6.29, 6.52], [-4.19, 4.19, 6.84], [-2.1, 6.29, 8.58], [-2.1, 4.19, 8.98], [-4.19, 6.29, 8.97], [-4.19, 4.19, 10.79], [-2.1, 4.19, 12.6], [-4.19, 6.29, 12.6], [-2.1, 6.29, 12.99], [-4.19, 4.19, 14.74], [-2.1, 6.29, 15.08], [-4.19, 4.19, 17.28], [-2.1, 6.29, 17.62], [-0.0, 8.39, 19.37], [-4.19, 6.29, 19.76], [-2.1, 4.19, 19.76], [-2.1, 6.29, 21.57], [-4.19, 6.29, 23.37], [-2.1, 4.19, 23.37], [-4.19, 4.19, 23.77], [-2.1, 6.29, 25.51], [-0.0, 8.39, 25.85], [-2.1, 6.29, 28.06], [-4.19, 4.19, 28.39], [-2.1, 6.29, 30.14], [-2.1, 4.19, 30.53], [-4.19, 6.29, 30.53], [-4.19, 4.19, 32.33], [-2.12, 4.1, 34.19], [-4.1, 6.26, 34.19], [-2.08, 6.2, 34.7], [0.03, 8.05, 36.23], [-1.7, 5.74, 36.76], [-2.1, 10.49, 6.52], [-4.19, 8.38, 6.84], [-2.1, 10.48, 8.58], [-2.1, 8.39, 8.98], [-4.19, 10.48, 8.97], [-4.19, 8.38, 10.79], [-2.1, 8.39, 12.6], [-4.19, 10.48, 12.6], [-2.1, 10.48, 12.99], [-4.19, 8.39, 14.74], [-2.1, 10.48, 15.08], [-4.19, 8.39, 17.28], [-2.1, 10.48, 17.62], [-4.19, 4.19, 19.37], [-4.19, 10.48, 19.76], [-2.1, 8.39, 19.76], [-2.1, 10.48, 21.57], [-4.19, 10.48, 23.37], [-2.1, 8.39, 23.37], [-4.19, 8.39, 23.77], [-2.1, 10.48, 25.51], [-4.19, 4.19, 25.85], [-2.1, 10.48, 28.06], [-4.19, 8.39, 28.39], [-2.1, 10.48, 30.14], [-2.1, 8.39, 30.53], [-4.19, 10.48, 30.53], [-4.15, 8.34, 32.3], [-2.1, 8.39, 34.62], [-4.13, 10.49, 34.0], [-2.12, 10.58, 34.7], [-4.19, 4.2, 36.23], [-2.51, 11.03, 36.76], [-6.29, 6.29, 6.52], [-4.19, 12.58, 6.84], [-6.29, 6.29, 8.58], [-6.29, 4.19, 8.98], [-0.0, 2.1, 8.97], [4.19, 8.38, 10.79], [-6.29, 4.19, 12.6], [-0.0, 2.1, 12.6], [-6.29, 6.29, 12.99], [0.0, 0.0, 14.74], [-6.29, 6.29, 15.08], [-8.39, 4.19, 17.28], [-6.29, 6.29, 17.62], [-4.19, 8.39, 19.37], [-0.0, 2.1, 19.76], [-6.29, 4.19, 19.76], [-6.29, 6.29, 21.57], [-0.0, 2.1, 23.37], [-6.29, 4.19, 23.37], [-8.39, 4.19, 23.77], [-6.29, 6.29, 25.51], [-4.19, 8.39, 25.85], [-6.29, 6.29, 28.06], [0.0, 0.0, 28.39], [-6.29, 6.29, 30.14], [-6.29, 4.19, 30.53], [-0.0, 2.1, 30.53], [-8.34, 4.23, 32.3], [-6.26, 4.29, 34.19], [-0.0, 2.1, 34.62], [-6.2, 6.31, 34.7], [-4.22, 8.73, 36.23], [-5.74, 6.7, 36.76], [2.09, 6.29, 6.52], [0.0, 4.19, 6.84], [2.1, 6.29, 8.58], [2.1, 4.19, 8.98], [-0.0, 6.29, 8.97], [-0.0, 4.19, 10.79], [2.1, 4.19, 12.6], [-0.0, 6.29, 12.6], [2.1, 6.29, 12.99], [-0.0, 4.19, 14.74], [2.1, 6.29, 15.08], [0.0, 4.19, 17.28], [2.1, 6.29, 17.62], [4.19, 8.39, 19.37], [-0.0, 6.29, 19.76], [2.1, 4.19, 19.76], [2.1, 6.29, 21.57], [-0.0, 6.29, 23.37], [2.1, 4.19, 23.37], [0.0, 4.19, 23.77], [2.1, 6.29, 25.51], [4.19, 8.39, 25.85], [2.1, 6.29, 28.06], [-0.0, 4.19, 28.39], [2.1, 6.29, 30.14], [2.1, 4.19, 30.53], [-0.0, 6.29, 30.53], [-0.05, 4.16, 32.3], [-6.28, 8.32, 34.0], [-0.06, 6.28, 34.0], [2.09, 6.29, 34.15], [3.84, 8.36, 36.24], [2.09, 6.29, 36.16], [-2.1, 2.1, 6.52], [0.0, 8.38, 6.84], [-2.1, 2.1, 8.58], [2.1, 8.39, 8.98], [-0.0, 10.48, 8.97], [-0.0, 8.38, 10.79], [2.1, 8.39, 12.6], [0.0, 10.48, 12.6], [-2.1, 2.1, 12.99], [-0.0, 8.39, 14.74], [-2.1, 2.1, 15.08], [0.0, 8.39, 17.28], [-2.1, 2.1, 17.62], [-0.0, 4.19, 19.37], [0.0, 10.48, 19.76], [2.1, 8.39, 19.76], [-2.1, 2.1, 21.57], [0.0, 10.48, 23.37], [2.1, 8.39, 23.37], [0.0, 8.39, 23.77], [-2.1, 2.1, 25.51], [-0.0, 4.19, 25.85], [-2.1, 2.1, 28.06], [-0.0, 8.39, 28.39], [-2.1, 2.1, 30.14], [2.1, 8.39, 30.53], [0.0, 10.48, 30.53], [-0.04, 8.43, 32.3], [2.09, 8.45, 34.0], [-0.09, 10.51, 34.2], [-2.19, 2.08, 34.7], [0.34, 4.23, 36.23], [-2.64, 1.69, 36.76], [-4.18, 4.19, 54.77], [-3.14, 11.53, 54.92], [-3.13, 11.53, 51.76], [-4.19, 4.19, 51.72], [-4.19, 4.19, 48.6], [-3.14, 11.53, 48.6], [-3.14, 11.53, 45.46], [-4.19, 4.19, 45.46], [-4.18, 4.19, 42.46], [-3.13, 11.52, 42.32], [-2.85, 11.29, 39.03], [-4.2, 4.19, 39.48], [-2.09, 8.38, 54.77], [-5.24, 7.33, 54.92], [-5.23, 7.34, 51.76], [-2.09, 8.38, 51.72], [-2.09, 8.38, 48.6], [-5.23, 7.33, 48.6], [-5.23, 7.33, 45.46], [-2.09, 8.38, 45.46], [-2.09, 8.38, 42.31], [-5.24, 7.33, 42.32], [-5.47, 7.05, 39.03], [-2.09, 8.38, 39.2], [0.01, 2.09, 54.77], [1.05, 9.43, 54.92], [1.06, 9.44, 51.76], [0.0, 2.1, 51.72], [0.01, 2.09, 48.6], [1.06, 9.43, 48.6], [1.06, 9.43, 45.46], [0.01, 2.09, 45.46], [0.01, 2.09, 42.31], [1.06, 9.44, 42.32], [1.28, 9.72, 39.03], [-0.0, 2.1, 39.2], [2.1, 6.29, 54.77], [-1.04, 5.24, 54.92], [-1.03, 5.24, 51.76], [2.1, 6.29, 51.72], [2.1, 6.29, 48.6], [-1.04, 5.24, 48.6], [-1.04, 5.24, 45.46], [2.1, 6.29, 45.46], [2.11, 6.28, 42.26], [-1.05, 5.25, 42.32], [-1.34, 5.47, 39.02], [2.11, 6.28, 39.16]], "relaxed_positions_A": [[-2.1, 6.29, 6.52], [-4.19, 4.19, 6.84], [-2.1, 6.29, 8.58], [-2.1, 4.19, 8.98], [-4.19, 6.29, 8.97], [-4.19, 4.19, 10.79], [-2.1, 4.19, 12.6], [-4.19, 6.29, 12.6], [-2.1, 6.29, 12.99], [-4.19, 4.19, 14.74], [-2.1, 6.29, 15.08], [-4.19, 4.19, 17.28], [-2.1, 6.29, 17.62], [0.0, 8.39, 19.37], [-4.19, 6.29, 19.76], [-2.1, 4.19, 19.76], [-2.1, 6.29, 21.57], [-4.19, 6.29, 23.37], [-2.1, 4.19, 23.37], [-4.19, 4.19, 23.77], [-2.1, 6.29, 25.51], [0.0, 8.39, 25.85], [-2.1, 6.29, 28.06], [-4.19, 4.19, 28.39], [-2.1, 6.29, 30.14], [-2.1, 4.19, 30.53], [-4.19, 6.29, 30.53], [-4.19, 4.19, 32.35], [-2.12, 4.09, 34.16], [-4.09, 6.27, 34.16], [-2.07, 6.19, 34.7], [0.02, 8.06, 36.26], [-1.7, 5.74, 36.74], [-2.1, 10.49, 6.52], [-4.19, 8.38, 6.84], [-2.1, 10.48, 8.58], [-2.1, 8.39, 8.98], [-4.19, 10.48, 8.97], [-4.19, 8.38, 10.79], [-2.1, 8.39, 12.6], [-4.19, 10.48, 12.6], [-2.1, 10.48, 12.99], [-4.19, 8.39, 14.74], [-2.1, 10.48, 15.08], [-4.19, 8.39, 17.28], [-2.1, 10.48, 17.62], [-4.19, 4.19, 19.37], [-4.19, 10.48, 19.76], [-2.1, 8.39, 19.76], [-2.1, 10.48, 21.57], [-4.19, 10.48, 23.37], [-2.1, 8.39, 23.37], [-4.19, 8.39, 23.77], [-2.1, 10.48, 25.51], [-4.19, 4.19, 25.85], [-2.1, 10.48, 28.06], [-4.19, 8.39, 28.39], [-2.1, 10.48, 30.14], [-2.1, 8.39, 30.53], [-4.19, 10.48, 30.53], [-4.14, 8.34, 32.33], [-2.1, 8.39, 34.6], [-4.13, 10.48, 33.96], [-2.12, 10.58, 34.7], [-4.19, 4.19, 36.27], [-2.49, 11.03, 36.74], [-6.29, 6.29, 6.52], [-4.19, 12.58, 6.84], [-6.29, 6.29, 8.58], [-6.29, 4.19, 8.98], [-0.0, 2.1, 8.97], [4.19, 8.38, 10.79], [-6.29, 4.19, 12.6], [0.0, 2.1, 12.6], [-6.29, 6.29, 12.99], [0.0, 0.0, 14.74], [-6.29, 6.29, 15.08], [-8.39, 4.19, 17.28], [-6.29, 6.29, 17.62], [-4.19, 8.39, 19.37], [0.0, 2.1, 19.76], [-6.29, 4.19, 19.76], [-6.29, 6.29, 21.57], [0.0, 2.1, 23.37], [-6.29, 4.19, 23.37], [-8.39, 4.19, 23.77], [-6.29, 6.29, 25.51], [-4.19, 8.39, 25.85], [-6.29, 6.29, 28.06], [0.0, 0.0, 28.39], [-6.29, 6.29, 30.14], [-6.29, 4.19, 30.53], [0.0, 2.1, 30.53], [-8.34, 4.24, 32.33], [-6.27, 4.29, 34.16], [0.0, 2.1, 34.61], [-6.19, 6.31, 34.7], [-4.21, 8.72, 36.27], [-5.74, 6.68, 36.74], [2.09, 6.29, 6.52], [0.0, 4.19, 6.84], [2.1, 6.29, 8.58], [2.1, 4.19, 8.98], [-0.0, 6.29, 8.97], [-0.0, 4.19, 10.79], [2.1, 4.19, 12.6], [0.0, 6.29, 12.6], [2.1, 6.29, 12.99], [0.0, 4.19, 14.74], [2.1, 6.29, 15.08], [0.0, 4.19, 17.28], [2.1, 6.29, 17.62], [4.19, 8.39, 19.37], [0.0, 6.29, 19.76], [2.1, 4.19, 19.76], [2.1, 6.29, 21.57], [0.0, 6.29, 23.37], [2.1, 4.19, 23.37], [0.0, 4.19, 23.77], [2.1, 6.29, 25.51], [4.19, 8.39, 25.85], [2.1, 6.29, 28.06], [0.0, 4.19, 28.39], [2.1, 6.29, 30.14], [2.1, 4.19, 30.53], [0.0, 6.29, 30.53], [-0.05, 4.14, 32.33], [-6.29, 8.32, 33.97], [-0.06, 6.29, 33.96], [2.1, 6.29, 34.16], [3.86, 8.37, 36.27], [2.09, 6.29, 36.16], [-2.1, 2.1, 6.52], [0.0, 8.38, 6.84], [-2.1, 2.1, 8.58], [2.1, 8.39, 8.98], [-0.0, 10.48, 8.97], [-0.0, 8.38, 10.79], [2.1, 8.39, 12.6], [0.0, 10.48, 12.6], [-2.1, 2.1, 12.99], [0.0, 8.39, 14.74], [-2.1, 2.1, 15.08], [0.0, 8.39, 17.28], [-2.1, 2.1, 17.62], [0.0, 4.19, 19.37], [0.0, 10.48, 19.76], [2.1, 8.39, 19.76], [-2.1, 2.1, 21.57], [0.0, 10.48, 23.37], [2.1, 8.39, 23.37], [0.0, 8.39, 23.77], [-2.1, 2.1, 25.51], [0.0, 4.19, 25.85], [-2.1, 2.1, 28.06], [0.0, 8.39, 28.39], [-2.1, 2.1, 30.14], [2.1, 8.39, 30.53], [0.0, 10.48, 30.53], [-0.05, 8.44, 32.33], [2.1, 8.45, 33.96], [-0.1, 10.5, 34.16], [-2.2, 2.07, 34.7], [0.33, 4.21, 36.27], [-2.65, 1.7, 36.74], [-4.19, 4.19, 54.79], [-3.14, 11.53, 54.94], [-3.13, 11.53, 51.78], [-4.19, 4.19, 51.73], [-4.19, 4.19, 48.62], [-3.14, 11.53, 48.62], [-3.14, 11.53, 45.48], [-4.19, 4.19, 45.48], [-4.19, 4.19, 42.49], [-3.14, 11.52, 42.31], [-2.86, 11.3, 39.09], [-4.19, 4.19, 39.5], [-2.09, 8.38, 54.79], [-5.24, 7.34, 54.94], [-5.23, 7.34, 51.78], [-2.1, 8.39, 51.73], [-2.09, 8.38, 48.62], [-5.24, 7.34, 48.62], [-5.24, 7.34, 45.48], [-2.09, 8.38, 45.48], [-2.09, 8.38, 42.35], [-5.25, 7.33, 42.31], [-5.47, 7.05, 39.09], [-2.09, 8.38, 39.2], [0.0, 2.09, 54.79], [1.05, 9.43, 54.94], [1.06, 9.44, 51.78], [0.0, 2.1, 51.73], [0.0, 2.09, 48.62], [1.05, 9.43, 48.62], [1.05, 9.43, 45.48], [0.0, 2.09, 45.48], [0.0, 2.1, 42.35], [1.06, 9.43, 42.31], [1.28, 9.72, 39.09], [-0.0, 2.1, 39.2], [2.1, 6.29, 54.79], [-1.05, 5.24, 54.94], [-1.04, 5.24, 51.78], [2.1, 6.29, 51.73], [2.1, 6.29, 48.62], [-1.04, 5.24, 48.62], [-1.04, 5.24, 45.48], [2.1, 6.29, 45.48], [2.1, 6.29, 42.31], [-1.05, 5.25, 42.31], [-1.34, 5.47, 39.09], [2.1, 6.29, 39.16]], "largest_force_eV_per_A": 0.012}, "notes_on_the_results": {"warnings": ["In the slab of CaTe, the elements' potentials have shifted from the bulk's by amounts that differ by 0.30 eV, and their mean places its edges.", "In r²SCAN's narrower gaps the two crystals' bands overlap, so charge that passes between them may make the offsets too small."]}, "run_times": ["structure search with the learned potential PET-MAD and D3 (213 atoms): 379 s on 16 vCPUs (AMD EPYC).", "r²SCAN+rVV10 potentials and edges of a bulk crystal in our DFT code, 2 runs (2 to 11 atoms): 4 to 12 s each on 16 vCPUs (AMD EPYC).", "HSE06 band edges of a bulk crystal in our DFT code, 2 runs (2 to 11 atoms): 4 to 8 s each on 16 vCPUs (AMD EPYC).", "r²SCAN+rVV10 relaxation of a slab in our DFT code, 3 runs (48 to 213 atoms): 45 to 933 s each on 16 vCPUs (Intel Xeon).", "r²SCAN+rVV10 single point of a slab in our DFT code, 3 runs (48 to 213 atoms): 19 to 353 s each on 16 vCPUs (Intel Xeon)."]}